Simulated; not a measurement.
{"formula": "WRh6Sb", "space_group": "P4/mmm", "property": "orbital make-up of the electronic states", "method": {"name": "r²SCAN, with Löwdin's projections of the states", "program": "our DFT code", "known_error": "In our tests on 61 crystals, our DFT code and VASP agreed within 0.05 eV on a centre and 1 point on a share nine times in ten, but another choice of orbitals often changes a share by 10 to 60% of itself, and typically moves a centre by 0.1 eV, or by 0.3 for an early metal's d and 0.7 for a metal's p."}, "notes": ["Our DFT code projects the states on free atoms' orbitals, made orthogonal by Löwdin's method, and our own script averages over energy, so counts and shares are approximate.", "A shell's centre is the mean energy of the middle 80% of its filled states, over all its element's atoms, and its marks are the means around their 10% and 90% points. Its count includes its share of the bonds, so a formally empty shell has one too.", "Energies are from the Fermi level, and states are counted down to −12 eV, or −17 for W 5d, Sb 5s and Sb 5p. A shell may have gaps between its marks, so its centre is a mean and needn't be a level. Weight in a distant band can pull a mark far out, and the centre too.", "Densities of states are of both spins, and are converged to about 5%, except beside narrow peaks and in dips. Those at the Fermi level are averaged over about 0.1 eV, so beside a steep edge they take in its tail.", "The rest of the states lies in shells that aren't named, such as most elements' outer s, or in no orbital, as between the atoms. Most metals' empty p shells aren't projected on, so their neighbours' counts and shares take in part of that weight.", "These states are calculated without spin–orbit coupling, which would split Sb 5p and W 5d."], "values": {"filled_shells": {"W 5d": {"electrons_per_atom": 4.6, "centre_eV": -3.72, "lower_mark_eV": -5.9, "upper_mark_eV": -1.3}, "Rh 4d": {"electrons_per_atom": 8.2, "centre_eV": -3.08, "lower_mark_eV": -5.5, "upper_mark_eV": -1.0}, "Sb 5s": {"electrons_per_atom": 1.5, "centre_eV": -10.55, "lower_mark_eV": -11.9, "upper_mark_eV": -2.9}, "Sb 5p": {"electrons_per_atom": 3.1, "centre_eV": -5.14, "lower_mark_eV": -6.9, "upper_mark_eV": -1.8}}, "states_at_the_fermi_level_per_eV_per_atom": 0.44, "mean_states_per_eV_per_atom_in_ranges_from_the_fermi_level": {"−1.5 to 0 eV": 1.01, "−0.3 to 0 eV": 0.49, "0 to 0.3 eV": 0.56, "0 to 1.5 eV": 0.74}, "shares_at_the_fermi_level_percent": {"Rh 4d": 85, "W 5d": 4, "Sb 5p": 3, "the rest": 7}, "states_at_the_fermi_level_per_eV_per_atom_of_its_element": {"W 5d": 0.15, "Rh 4d": 0.51, "Sb 5s": 0.005, "Sb 5p": 0.1}}, "structure": {"cell": {"a": 3.869, "c": 7.808}, "sites": [["W", "1a", 0, 0, 0], ["Rh", "1c", 0.5, 0.5, 0], ["Rh", "1d", 0.5, 0.5, 0.5], ["Rh", "4i", 0, 0.5, 0.2359], ["Sb", "1b", 0, 0, 0.5]], "relaxed_in": "r²SCAN", "starting_structure": "a guess, made by putting other elements into another crystal's structure, and relaxing or resizing it with learned potentials"}, "ground_state": {"method": "r²SCAN", "program": "our DFT code", "energy_above_hull_meV_per_atom": 0, "magnetic_order": "none"}, "notes_on_the_results": {"notes": ["Within 1.5 eV of the Fermi level the density of states, per eV and atom and averaged over about 0.1 eV, is highest (1.82) at the lower end of that range. Within 1.5 eV of the Fermi level it is lowest (0.44) at the Fermi level."]}, "run_times": {"this_property": ["Our DFT code, r²SCAN single point with density of states (8 atoms, 405 k-points, 2,601-point k-mesh for the density of states): 13 s on 16 vCPUs (AMD EPYC)."]}}